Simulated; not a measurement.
{"formula": "Cs2NaPmCl6", "space_group": "Fm-3m", "property": "effective masses", "method": {"name": "r²SCAN+rVV10 without spin–orbit coupling or phonons, as the bare bands' conductivity masses, averaged over each edge's carriers at 300 K", "program": "Our DFT code and BoltzTraP2 26.3.1", "known_error": "We have no test with 4f electrons in the core, and in our tests against HSE06 with spin–orbit coupling, r²SCAN's mean masses were 8% off for the electrons of 12 semiconductors and 13% off for the holes of nine, which were mostly too light."}, "notes": ["The distance to the next band is the least at one k-point, among the states within 0.1 eV of the edge.", "Real 4f levels, which are left out, can lie within the gap, and then take the place of a band edge.", "Spin–orbit coupling splits a degenerate valence top, and in our tests on nine cubic crystals made the holes' density-of-states mass 1.8 times lighter.", "The remaining notes are on the crystal's structure and ground state.", "Pm is calculated as trivalent, with its 4f electrons held in the core, so their moment and levels are left out. Its PAW file is pslibrary's, regenerated with an added f projector that was set by agreement with VASP.", "The gap in r²SCAN+rVV10 is usually too narrow, but the 4f levels that are left out, above all Pr's and Tb's, can really lie inside a wide gap, and make the real one narrower still."], "values": {"electron_mass_mₑ": 1.7, "electron_density_of_states_mass_mₑ": 3.8, "effective_density_of_conduction_states_at_300_K_per_cm3": 1.9e+20, "conduction_bottom_at": "Γ", "distance_to_the_next_conduction_band_eV": 0.0, "hole_mass_mₑ": 2.5, "hole_density_of_states_mass_mₑ": 9.2, "effective_density_of_valence_states_at_300_K_per_cm3": 7e+20, "valence_top_at": "Γ", "distance_to_the_next_valence_band_eV": 0.0}, "structure": {"cell": {"a": 10.775}, "sites": [["Cs", "8c", 0.25, 0.25, 0.25], ["Na", "4a", 0, 0, 0], ["Pm", "4b", 0.5, 0.5, 0.5], ["Cl", "24e", 0.2502, 0, 0]], "relaxed_in": "r²SCAN+rVV10", "starting_structure": "a guess, made by putting other elements into another crystal's structure, and relaxing or resizing it with learned potentials"}, "ground_state": {"method": "r²SCAN+rVV10", "program": "our DFT code", "energy_above_hull_meV_per_atom": 0, "magnetic_order_without_4f_moments": "none"}, "notes_on_the_results": {"notes": ["Three bands meet at the conduction bottom, to within 5 meV.", "Three bands meet at the valence top, to within 5 meV."]}, "run_times": {"this_property": ["Our DFT code, r²SCAN+rVV10 single point with band energies, 3 runs (10 atoms, 3×3×3 k-mesh): from 6 s (bands at 1 k-point) to 10 s (bands at 16 k-points) on 4 vCPUs (Intel Xeon), summing to 24 s.", "Our DFT code, r²SCAN+rVV10 single point with band energies, 4 runs (10 atoms, 3×3×3 k-mesh): from 7 s (bands at 80 k-points) to 17 s (bands at 320 k-points) on 16 vCPUs (Intel Xeon), summing to 49 s.", "BoltzTraP2, band interpolation and Boltzmann transport (10 atoms, 9 bands, 199 irreducible k-points): 15 s on 4 vCPUs (AMD EPYC).", "Together these used 16 vCPU-minutes."]}}